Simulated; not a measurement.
{"material": "Fm-3m SrO(100) on Fd-3m C(100)", "family": "junctions of semiconductors and insulators", "design": {"substrate": "C", "film": "SrO", "fit": 1}, "method": "One abrupt interface between two stoichiometric slabs in vacuum, at 0 K, with the film strained to the substrate. Indices are on the axes of each space group's standard setting. Each crystal was relaxed beforehand in r²SCAN+rVV10 in VASP. The learned potential PET-MAD ranked its faces and endings, and with D3 chose the arrangement, and but for magnetic metals and some other magnets set the film's thinning and inner displacements and each slab's far face, which DFT holds as they are. r²SCAN+rVV10 in our DFT code (PAW, 480 eV, dipole correction) relaxed up to 6 Å on each side of the interface, and the same atoms of each slab alone, for up to three pairs of endings. The values are those of the pair with the highest work of separation less the cost of its two cuts, which is the potential's less what the bare slabs gain in DFT. Band edges are those of the unstrained bulk crystals in HSE06, plus any spin–orbit shift from r²SCAN in VASP, lined up by the atoms' potentials in each slab's middle, and followed to the interface along any field there.", "check_against_measurements": {"summary": "The valence offsets were compared with published measurements on 103 pairs, whatever face was measured, and the conduction offsets on 40, many of them derived from measured gaps. They were 0.91 and 0.93 eV off (root mean square). Half of the valence offsets were within 0.38 eV, but 19 missed by over 1 eV, and the worst by 3.9 eV. Sorted afterwards, those with a face that is said to be made neutral by a partly filled plane, or with a warning of a field, did no better than predicting no change, and those with a gap of over 6 eV were about 1.2 eV off. The work and the dipole are unchecked. About a fifth of the library was added after this comparison: most of its magnets, ordered alloys and semimetals, every crystal of over 24 atoms, and those with Pr, Nd or a noble gas.", "properties": {"valence offset": {"bar": "missed, with a mean error in a change of 0.92 eV, against a bar of 0.35 and 1.76 for predicting no change", "least_change_taken_as_resolved": "0.95 eV"}, "conduction offset": {"bar": "missed, with a mean error in a change of 0.70 eV, against a bar of 0.35 and 1.42 for predicting no change", "least_change_taken_as_resolved": "0.95 eV"}}}, "known_limit": "Our DFT code often warns that a k-mesh, which is shifted off Γ, lacks the crystal's symmetry. For 107 bulk crystals with that warning, the HSE06 gaps were within 0.1 eV of VASP's. Its effect on the slabs is untested.", "warnings": ["Nothing tests how far the two crystals would react in time, or whether this interface could be grown. Other faces, endings or oxygen contents can give very different values."], "caution": "Some of these results are doubtful; see the notes after them.", "substrate": {"formula": "C", "space_group": "Fd-3m", "lattice_lengths_A": [3.559, 3.559, 3.559], "face": "(100)", "cells_in_the_ending": 1, "outer_planes_before_relaxing": "C, C at 0.9 Å, C at 1.8 Å, C at 2.7 Å", "hse06_gap_eV": 5.3, "r2scan_rvv10_gap_without_spin_orbit_coupling_eV": 4.34, "spin_orbit_coupling_included": false, "bare_ionisation_energy_eV": 6.32, "bare_electron_affinity_eV": 1.01}, "film": {"formula": "SrO", "space_group": "Fm-3m", "lattice_lengths_A": [5.149, 5.149, 5.149], "face": "(100)", "cells_in_the_ending": 1, "outer_planes_before_relaxing": "SrO, SrO at 2.6 Å", "on_the_relaxed_bare_face": "each element's outermost atom lies at a depth of 0.0 Å for Sr and 0.1 Å for O", "note": "The lattice lengths are the unstrained crystal's, and the bare levels the strained film's.", "hse06_gap_eV": 4.77, "r2scan_rvv10_gap_without_spin_orbit_coupling_eV": 3.75, "spin_orbit_coupling_included": true, "bare_ionisation_energy_eV": 4.59, "bare_electron_affinity_eV": -0.19}, "fit": "1 cell of SrO(100) on 2 of C(100), with [01-1] along [001], in 12.7 Å² and 50 atoms; the film is strained by −2.2% and −2.2% in the plane and +1.4% along its normal", "values": {"valence_offset_eV": 0.64, "conduction_offset_eV": 0.11, "work_of_separation_J_per_m2": 0.59, "shortest_distance_across_A": 2.98, "interface_dipole_eV": -1.1, "alignment": "between types I and II, as the two conduction edges are nearly level"}, "standard_errors": {}, "definitions": {"valence_offset_eV": "The film's valence edge less the substrate's.", "conduction_offset_eV": "The film's conduction edge less the substrate's.", "work_of_separation_J_per_m2": "The energy to part the interface into two relaxed slabs, with the film still strained.", "shortest_distance_across_A": "The shortest distance between an atom of the substrate and one of the film.", "interface_dipole_eV": "How far joining raises the film's levels against the substrate's, from where a common vacuum level puts them."}, "search": ["the learned potential PET-MAD, with D3's dispersion, relaxed 32 placings, and has a work of separation of 0.72 J/m² for this one", "C ends, before relaxing and in one cell of its face, in C, C at 0.9 Å, C at 1.8 Å, C at 2.7 Å", "SrO ends, before relaxing and in one cell of its face, in SrO, SrO at 2.6 Å", "the far face of C, away from the interface, is capped with hydrogen, which the count of atoms includes"], "other_endings": [], "bonding": "shortest distance across 2.98 Å (Sr–C, the film's atom first); contacts within 1.17 times their covalent radii and 0.7 Å of both atoms' shortest: Sr–C 7.9 per nm² at 2.98 Å", "structure": {"cell_A": [[2.516, 2.516, 0.0], [-2.516, 2.516, 0.0], [0.0, 0.0, 46.08]], "symbols": "C C C C C C C C C C C C C C C C H H C C C C C C C C C C C C C C C C H H Sr O Sr O Sr O Sr O Sr O Sr O Sr O", "substrate_atoms": 36, "positions_from_the_learned_potential_A": [[0.15, 1.26, 7.68], [2.51, 2.52, 8.51], [-1.26, 2.52, 9.41], [-1.26, 3.77, 10.3], [-0.0, 1.26, 11.18], [0.0, 0.0, 12.07], [-1.26, 2.52, 12.96], [1.26, 1.26, 13.85], [0.0, 1.26, 14.74], [0.0, 0.0, 15.63], [-1.26, 2.52, 16.52], [-1.25, 3.77, 17.41], [-0.0, 1.26, 18.27], [-0.0, 0.09, 19.18], [-1.26, 2.52, 20.12], [-0.7, 3.77, 20.8], [-0.25, 1.26, 6.66], [1.15, 1.26, 7.43], [0.15, 3.78, 7.68], [-0.01, 2.52, 8.51], [1.26, 2.52, 9.41], [-1.26, 1.26, 10.3], [-0.0, 3.77, 11.18], [0.0, 2.52, 12.07], [1.26, 2.52, 12.96], [-1.26, 1.26, 13.85], [0.0, 3.77, 14.74], [0.0, 2.52, 15.63], [1.26, 2.52, 16.52], [1.25, 3.77, 17.41], [0.0, 3.78, 18.32], [-0.0, 2.42, 19.18], [1.25, 2.52, 20.12], [0.7, 3.77, 20.82], [-0.25, 3.78, 6.66], [1.15, 3.77, 7.43], [0.49, 3.8, 39.42], [0.49, 1.28, 39.34], [0.49, 1.29, 36.83], [0.49, 3.8, 36.82], [0.49, 3.81, 34.22], [0.49, 1.29, 34.22], [0.49, 1.29, 31.61], [0.49, 3.81, 31.61], [0.49, 3.81, 29.0], [0.49, 1.29, 29.0], [0.49, 1.29, 26.37], [0.49, 3.8, 26.42], [0.48, 3.8, 23.75], [0.49, 1.28, 23.91]], "relaxed_positions_A": [[0.15, 1.26, 7.68], [2.51, 2.52, 8.51], [-1.26, 2.52, 9.41], [-1.26, 3.77, 10.3], [-0.0, 1.26, 11.18], [0.0, 0.0, 12.07], [-1.26, 2.52, 12.96], [1.26, 1.26, 13.85], [0.0, 1.26, 14.74], [0.0, 0.0, 15.63], [-1.26, 2.52, 16.52], [-1.25, 3.77, 17.41], [-0.0, 1.26, 18.27], [-0.0, 0.09, 19.19], [-1.26, 2.52, 20.14], [-0.7, 3.77, 20.81], [-0.25, 1.26, 6.66], [1.15, 1.26, 7.43], [0.15, 3.78, 7.68], [-0.01, 2.52, 8.51], [1.26, 2.52, 9.41], [-1.26, 1.26, 10.3], [-0.0, 3.77, 11.18], [0.0, 2.52, 12.07], [1.26, 2.52, 12.96], [-1.26, 1.26, 13.85], [0.0, 3.77, 14.74], [0.0, 2.52, 15.63], [1.26, 2.52, 16.52], [1.25, 3.77, 17.41], [-0.0, 3.77, 18.32], [-0.0, 2.43, 19.19], [1.26, 2.52, 20.14], [0.7, 3.77, 20.82], [-0.25, 3.78, 6.66], [1.15, 3.77, 7.43], [0.52, 3.8, 39.42], [0.52, 1.28, 39.33], [0.53, 1.29, 36.83], [0.52, 3.8, 36.82], [0.53, 3.8, 34.22], [0.53, 1.29, 34.22], [0.53, 1.29, 31.6], [0.53, 3.8, 31.6], [0.53, 3.8, 28.99], [0.53, 1.29, 28.99], [0.53, 1.29, 26.4], [0.53, 3.8, 26.38], [0.53, 3.8, 23.8], [0.54, 1.29, 23.88]], "largest_force_eV_per_A": 0.017}, "notes_on_the_results": {"warnings": ["Alone, the slab of C has states deep in its gap, as a face that isn't fully reconstructed does. Its bare levels, the dipole and the work may therefore be far from a real surface's, and so may the line-up where the crystals hardly bond."]}, "run_times": ["structure search with the learned potential PET-MAD and D3 (50 atoms): 136 s on 16 vCPUs (AMD EPYC).", "r²SCAN+rVV10 potentials and edges of a bulk crystal in our DFT code, 2 runs (2 atoms): 6 to 7 s each on 16 vCPUs (AMD EPYC, Intel Xeon).", "HSE06 band edges of a bulk crystal in our DFT code, 2 runs (2 atoms): 4 to 6 s each on 16 vCPUs (AMD EPYC, Intel Xeon).", "r²SCAN+rVV10 relaxation of a slab in our DFT code, 3 runs (14 to 50 atoms): 22 to 102 s each on 16 vCPUs (AMD EPYC, Intel Xeon).", "r²SCAN+rVV10 single point of a slab in our DFT code, 3 runs (14 to 50 atoms): 6 to 31 s each on 16 vCPUs (AMD EPYC)."]}